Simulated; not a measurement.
{"material": "amorphous Si₆₆Ta₂₄Sc₁₀ oxide", "family": "silicate, aluminate and oxynitride glasses", "design": {"Al": 0, "Mg": 0, "Sr": 0, "La": 0, "Y": 0, "Sc": 10, "Ta": 24, "Ti": 0, "nitrogen": 0}, "nominal_atomic_percent": {"Si": 21.5, "Ta": 7.82, "Sc": 3.26, "O": 67.43}, "method": "One small cell of this glass, which a learned potential quenched from the melt. r²SCAN in the DFT code relaxed the atoms without spin, in a cell whose volume the potential had set, and HSE06 was run on the result. A gap lies between a cell's highest filled and lowest empty levels at Γ, so tail and defect states count. The formation energy is from the elements' crystals and O₂ and N₂ molecules, with no correction. The quench is many orders of magnitude faster than any real melt's, and the glass has no hydrogen or pores, so a deposited film may be denser or lighter. This composition may crystallise or unmix when it is really melted.", "check_against_measurements": "None of these values has been checked against measurements.", "atoms_in_the_cell": {"O": 56, "Sc": 3, "Si": 17, "Ta": 7}, "shows_crystalline_order": false, "formation_energy_ev_per_atom": -2.966, "r2scan_gap_ev": 4.116, "hse06_gap_ev": 5.246, "relaxation": {"converged": true, "steps": 8, "energy_change_ev": -0.25, "largest_force_left_ev_per_angstrom": 0.058}, "structure_from_the_learned_potential": {"cubic_cell_side_angstrom": 10.845, "positions_angstrom": {"O": [[5.753, 6.62, 0.076], [3.906, 1.497, 4.24], [0.266, 10.325, 7.867], [9.534, 7.974, 7.272], [8.998, 6.599, 9.441], [1.919, 1.475, 7.519], [6.156, 10.804, 8.696], [1.367, 8.878, 5.827], [4.145, 0.613, 6.58], [7.155, 5.672, 2.132], [3.874, 4.614, 3.302], [9.092, 2.703, 10.435], [6.523, 2.077, 10.182], [4.62, 0.063, 10.765], [4.223, 1.774, 8.872], [0.557, 10.403, 3.868], [10.464, 2.179, 8.329], [0.246, 6.176, 1.405], [0.544, 5.649, 4.024], [7.244, 9.493, 1.531], [7.321, 4.548, 10.571], [8.51, 5.538, 5.001], [2.259, 3.672, 5.18], [9.357, 7.177, 3.161], [8.306, 10.657, 7.174], [5.911, 5.807, 4.726], [10.54, 4.371, 6.547], [1.994, 10.192, 0.207], [7.269, 8.451, 8.387], [0.543, 2.011, 3.273], [9.067, 0.723, 3.924], [6.792, 8.291, 3.784], [4.946, 3.188, 5.919], [1.107, 7.989, 3.254], [0.801, 7.622, 9.273], [4.925, 8.163, 1.985], [3.83, 8.382, 10.426], [10.676, 1.218, 5.862], [2.841, 0.924, 2.229], [8.49, 10.277, 9.77], [8.091, 3.024, 5.638], [3.367, 6.237, 1.141], [3.048, 9.713, 3.958], [2.467, 3.668, 1.51], [5.113, 4.286, 1.087], [5.27, 10.507, 2.926], [0.973, 6.626, 6.904], [10.82, 4.602, 9.809], [3.166, 5.918, 5.927], [7.693, 6.014, 7.317], [3.137, 10.206, 8.664], [0.825, 2.178, 10.669], [10.071, 0.015, 1.347], [9.79, 8.111, 0.429], [7.891, 3.499, 8.244], [6.276, 0.95, 5.164]], "Sc": [[8.136, 1.028, 5.617], [1.083, 0.809, 1.159], [2.38, 2.77, 3.29]], "Si": [[7.553, 10.066, 8.434], [3.353, 9.936, 10.277], [10.582, 2.942, 9.804], [6.06, 9.143, 2.593], [10.614, 0.927, 4.203], [8.313, 7.249, 8.117], [3.647, 4.713, 1.65], [3.309, 0.802, 7.925], [5.42, 1.006, 9.689], [0.073, 6.774, 2.915], [6.361, 5.271, 0.753], [4.904, 1.579, 5.558], [0.356, 1.055, 7.422], [4.437, 7.384, 0.669], [3.777, 0.145, 3.266], [1.532, 9.201, 4.248], [7.685, 3.173, 9.814]], "Ta": [[0.48, 8.414, 7.49], [8.631, 4.41, 6.652], [4.4, 4.823, 5.105], [8.903, 9.688, 0.639], [7.6, 6.535, 3.75], [10.639, 6.47, 10.383], [1.222, 5.192, 5.7]]}}, "structure_relaxed_by_dft": {"cubic_cell_side_angstrom": 10.845, "positions_angstrom": {"O": [[5.853, 6.588, 0.092], [3.85, 1.485, 4.28], [0.299, 10.293, 7.885], [9.525, 7.963, 7.249], [8.98, 6.454, 9.282], [1.96, 1.451, 7.501], [6.18, 0.018, 8.67], [1.131, 8.894, 5.734], [4.216, 0.608, 6.62], [7.075, 5.626, 2.236], [3.95, 4.622, 3.247], [9.138, 2.566, 10.476], [6.547, 2.135, 10.163], [4.688, 0.086, 10.778], [4.238, 1.795, 8.904], [0.55, 10.505, 3.753], [10.508, 2.149, 8.341], [0.227, 6.213, 1.385], [0.508, 5.755, 4.039], [7.231, 9.538, 1.6], [7.491, 4.515, 10.754], [8.553, 5.526, 4.982], [2.283, 3.768, 5.102], [9.288, 7.197, 3.12], [8.31, 10.646, 7.135], [5.907, 5.819, 4.759], [10.537, 4.409, 6.528], [2.102, 10.085, 0.277], [7.279, 8.47, 8.411], [0.511, 2.121, 3.319], [9.055, 0.818, 3.949], [6.792, 8.314, 3.85], [4.89, 3.21, 5.924], [1.023, 8.067, 3.156], [0.689, 7.57, 9.308], [4.975, 8.133, 1.995], [3.98, 8.381, 10.387], [10.706, 1.198, 5.876], [2.817, 0.935, 2.242], [8.475, 10.319, 9.772], [8.021, 3.066, 5.756], [3.436, 6.242, 1.09], [2.977, 9.706, 3.98], [2.462, 3.722, 1.504], [5.119, 4.248, 1.003], [5.217, 10.483, 2.978], [1.065, 6.646, 6.944], [10.828, 4.519, 9.87], [3.156, 5.976, 5.823], [7.573, 6.072, 7.211], [3.174, 10.23, 8.711], [0.871, 2.046, 10.674], [10.109, 10.666, 1.295], [9.537, 7.949, 0.352], [8.039, 3.639, 8.362], [6.269, 1.01, 5.135]], "Sc": [[8.109, 1.062, 5.623], [1.092, 0.658, 1.158], [2.351, 2.774, 3.247]], "Si": [[7.571, 10.092, 8.411], [3.448, 9.922, 10.304], [10.622, 2.84, 9.847], [6.054, 9.144, 2.649], [10.604, 1.002, 4.211], [8.25, 7.238, 8.056], [3.679, 4.717, 1.6], [3.354, 0.81, 7.949], [5.455, 1.044, 9.691], [0.008, 6.831, 2.876], [6.395, 5.228, 0.799], [4.891, 1.607, 5.561], [0.399, 1.03, 7.423], [4.533, 7.37, 0.647], [3.724, 0.138, 3.305], [1.432, 9.247, 4.189], [7.771, 3.177, 9.887]], "Ta": [[0.463, 8.386, 7.475], [8.626, 4.458, 6.683], [4.371, 4.834, 5.058], [8.835, 9.613, 0.612], [7.56, 6.531, 3.804], [10.54, 6.39, 10.358], [1.212, 5.231, 5.676]]}}, "run_times": ["a learned potential's quench at 7 K/ps in LAMMPS, 4 melts to a run, 4 runs (399 atoms): 3,408 to 3,678 s each on 4 vCPUs (AMD EPYC).", "a learned potential's quench of 6 small cells in LAMMPS (77 atoms): 244 s on 4 vCPUs (AMD EPYC).", "r²SCAN relaxation, 6 runs (77 to 83 atoms): 47 to 82 s each on 16 vCPUs (AMD EPYC, Intel Xeon).", "r²SCAN single point, 6 runs (77 to 83 atoms): 6 to 19 s each on 16 vCPUs (AMD EPYC, Intel Xeon).", "HSE06 single point, 6 runs (77 to 83 atoms): 16 to 21 s each on 16 vCPUs (AMD EPYC)."]}